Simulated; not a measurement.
{"formula": "SrPd2P3", "space_group": "P2_1/c", "property": "orbital make-up of the electronic states", "method": {"name": "r²SCAN, with Löwdin's projections of the states", "program": "our DFT code", "known_error": "In our tests on 61 crystals, our DFT code and VASP agreed within 0.05 eV on a centre and 1 point on a share nine times in ten, but another choice of orbitals often changes a share by 10 to 60% of itself, and typically moves a centre by 0.1 eV, or by 0.3 for an early metal's d and 0.7 for a metal's p."}, "notes": ["Our DFT code projects the states on free atoms' orbitals, made orthogonal by Löwdin's method, and our own script averages over energy, so counts and shares are approximate.", "A shell's centre is the mean energy of the middle 80% of its filled states, over all its element's atoms, and its marks are the means around their 10% and 90% points. Its count includes its share of the bonds, so a formally empty shell has one too.", "Energies are from the valence-band top, and states are counted down to −12 eV, or −17 for P 3p. A shell may have gaps between its marks, so its centre is a mean and needn't be a level. Weight in a distant band can pull a mark far out, and the centre too.", "The shares of the highest filled and the lowest empty state are means over any states that are degenerate with them. Those within 0.3 eV can differ, since a flatter band nearby can outweigh that state.", "The rest of the states lies in shells that aren't named, such as most elements' outer s, or in no orbital, as between the atoms. Most metals' empty p shells aren't projected on, so their neighbours' counts and shares take in part of that weight.", "The empty d shell of Sr is projected on for the shares, and not for the counts.", "The d shell of Sr is wide enough to take in part of the neighbours' states, so its weight in the filled states can be too high."], "caution": "The crystal's structure or ground state is in some doubt; see the notes after the results.", "values": {"filled_shells": {"Pd 4d": {"electrons_per_atom": 9.1, "centre_eV": -3.53, "lower_mark_eV": -5.7, "upper_mark_eV": -1.9}, "P 3p": {"electrons_per_atom": 3.8, "centre_eV": -3.47, "lower_mark_eV": -7.1, "upper_mark_eV": -0.7}}, "shares_within_0.3_eV_of_the_valence_band_top_percent": {"P 3p": 65, "Pd 4d": 17, "Sr 4d": 10, "the rest": 8}, "shares_within_0.3_eV_of_the_conduction_band_bottom_percent": {"P 3p": 44, "Pd 4d": 20, "Sr 4d": 19, "the rest": 17}, "shares_of_the_highest_filled_state_percent": {"P 3p": 78, "Pd 4d": 9, "Sr 4d": 7, "the rest": 6}, "shares_of_the_lowest_empty_state_percent": {"P 3p": 43, "Pd 4d": 24, "Sr 4d": 14, "the rest": 20}}, "structure": {"cell": {"a": 8.376, "b": 5.819, "c": 11.059, "beta": 104.95}, "sites": [["Sr", "4e", 0.2392, 0.0782, 0.3582], ["Pd", "2a", 0, 0, 0], ["Pd", "2b", 0.5, 0, 0], ["Pd", "4e", 0.3338, 0.5219, 0.1654], ["P", "4e", 0.0654, 0.1189, 0.575], ["P", "4e", 0.2719, 0.6097, 0.586], ["P", "4e", 0.447, 0.1596, 0.178]], "relaxed_in": "r²SCAN", "starting_structure": "a guess, made by putting other elements into a known structure and scaling its cell"}, "ground_state": {"method": "r²SCAN", "program": "our DFT code", "energy_above_hull_meV_per_atom": 22, "magnetic_order": "none"}, "notes_on_the_results": {"notes": ["The remaining notes are on the crystal's structure and ground state.", "In r²SCAN, a gap as narrow as this crystal's is often half the real one, or less."]}, "run_times": {"this_property": ["Our DFT code, r²SCAN single point with density of states, 2 runs (24 atoms, 60 k-points, 420-point k-mesh for the density of states): 97 s to 1.9 min each on 16 vCPUs (Intel Xeon).", "Of these, the runs added for the analysis of the shells (methods run: r²SCAN) used 31 vCPU-minutes.", "Of these, the runs added for the analysis of the band edges (methods run: r²SCAN) used 26 vCPU-minutes.", "A calculation may also rest on runs that weren't added for it."]}}